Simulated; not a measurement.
{"formula": "Y2Rh3IrGe4", "space_group": "P-4m2", "property": "Bader charges", "method": {"name": "r²SCAN, with Bader's analysis of the density", "program": "our DFT code", "known_error": "In our tests on over 100 crystals, our DFT code's and VASP's mean charges of an element differed by 0.01 e in the median, and by about 0.3 e at most, in perchlorates, where our DFT code's match a calculation with all the electrons."}, "notes": ["Sites are numbered by element in the order of the structure's list, and are given only where an element's atoms differ by 0.05 e or more.", "A Bader charge is not an oxidation state: in a salt it's usually smaller, and in an alloy it also counts how the atoms share the space.", "Our own script averages the atoms' charges, and gives any maximum of the density on a bond between two like atoms of a non-metal or metalloid to those atoms.", "Electrons between the atoms, as in an electride, count as an atom's unless the density has a maximum there.", "The values leave out spin–orbit coupling."], "structure": {"cell": {"a": 4.115, "c": 10.294}, "sites": [["Y", "2g", 0, 0.5, 0.2519], ["Rh", "1a", 0, 0, 0], ["Rh", "1b", 0.5, 0.5, 0], ["Rh", "1c", 0.5, 0.5, 0.5], ["Ir", "1d", 0, 0, 0.5], ["Ge", "2g", 0, 0.5, 0.6289], ["Ge", "2g", 0, 0.5, 0.8728]], "relaxed_in": "r²SCAN", "starting_structure": "a guess, made by putting other elements into another crystal's structure, and relaxing or resizing it with learned potentials"}, "values": {"mean_charges_e": {"Y": 1.78, "Rh": -0.67, "Ir": -1.05, "Ge": -0.12}, "charges_of_unlike_sites_e": {"Rh1": -0.7, "Rh2": -0.7, "Rh3": -0.63, "Ge1": -0.07, "Ge2": -0.17}, "mean_basin_volumes_Å3": {"Y": 15.4, "Rh": 18.6, "Ir": 21.2, "Ge": 16.6}}, "ground_state": {"method": "r²SCAN", "program": "our DFT code", "energy_above_hull_meV_per_atom": 1, "magnetic_order": "none"}, "run_times": {"this_property": ["Our DFT code, r²SCAN single point with Bader charges (10 atoms, 486 k-points): 45 s on 4 vCPUs (AMD EPYC)."]}}